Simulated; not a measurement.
{"material": "I4/mmm MoSi₂(110) on Cmc2₁ SrBi₂Ta₂O₉(100)", "family": "metals on semiconductors and insulators", "design": {"substrate": "SrBi2Ta2O9", "film": "MoSi2", "fit": 1}, "method": "One abrupt interface between two stoichiometric slabs in vacuum, at 0 K, with the film strained to the substrate. Indices are on the axes of each space group's standard setting. Each crystal was relaxed beforehand in r²SCAN+rVV10 in VASP. The learned potential PET-MAD ranked its faces and endings, and with D3 chose the arrangement, and but for magnetic metals and some other magnets set the film's thinning and inner displacements and each slab's far face, which DFT holds as they are. r²SCAN+rVV10 in our DFT code (PAW, 480 eV, dipole correction) relaxed up to 6 Å on each side of the interface, and the same atoms of each slab alone, for up to three pairs of endings. The values are those of the pair with the highest work of separation less the cost of its two cuts, which is the potential's less what the bare slabs gain in DFT. Band edges are those of the unstrained bulk crystals in HSE06, plus any spin–orbit shift from r²SCAN in VASP, lined up by the atoms' potentials in each slab's middle, and followed to the interface along any field there.", "check_against_measurements": {"summary": "The barriers were compared with published measurements on 249 pairs, whatever face was measured and with a pair's two barriers related by its measured gap, and were 0.45 eV off for electrons and 0.53 for holes (root mean square), with the largest misses on wide gaps. Their differences between two substrates under one metal beat predicting none, though for electrons only narrowly without the gaps of over 5 eV, but those between two metals on one substrate didn't: they were 0.44 eV off against 0.38, though 70% of those measured at 0.2 eV or more had the right sign. The works were compared with those of 62 pairs, mostly from liquid drops on ceramics or glass and then raised by 28% (the median by which the solid metals' calculated surface energies exceed their liquids' measured surface tensions), and were 0.76 J/m² too high on average, most of all on nitrides, SiC and diamond, and their differences were worse than predicting none (1.04 against 0.54 J/m²). The dipole is unchecked. Where two metals' barriers were calculated to differ by 0.65 eV or more, the measured difference was typically a third of that, so a ranking of metals is the calculation's, and may not hold in real contacts. The 25 electron barriers that were calculated at 0.6 eV or less, with 1.5 eV or more for holes, were 0.5 eV too low on average. About a fifth of the library was added after this comparison: most of its magnets, ordered alloys and semimetals, every crystal of over 24 atoms, and those with Pr, Nd or a noble gas. Eleven electron barriers with those metals, seven of them Cr's, were then 0.77 eV off, or 0.43 without Cr on BN, which was 2.2 eV too low. Three more were stopped unfinished.", "properties": {"electron barrier": {"bar": "missed, with an error in a change of substrate of 0.63 eV, against a bar of 0.40 and 1.31 for predicting no change", "least_change_taken_as_resolved": "0.65 eV"}, "hole barrier": {"bar": "missed, with an error in a change of substrate of 0.80 eV, against a bar of 0.40 and 1.71 for predicting no change", "least_change_taken_as_resolved": "0.8 eV"}}, "failed": {"a barrier's change between two metals on one substrate": "an error of 0.44 eV, against a bar of 0.40 and 0.38 for predicting no change", "work of separation": "an error in a change of 1.04 J/m², against a bar of 0.45 and 0.54 for predicting no change"}}, "known_limit": "Against measurements of liquid metals on crystals with a gap, this method's works of separation did worse than predicting no change. They are those of ideal, clean faces, and can be many times the measured ones, above all on diamond, SiC and nitrides. Our DFT code often warns that a k-mesh, which is shifted off Γ, lacks the crystal's symmetry. For 107 bulk crystals with that warning, the HSE06 gaps were within 0.1 eV of VASP's. Its effect on the slabs is untested.", "warnings": ["Only those faces of SrBi₂Ta₂O₉ that have small cells were tried, so it may have one of lower energy.", "Nothing tests how far the two crystals would react in time, or whether this interface could be grown. Other faces, endings or oxygen contents can give very different values."], "caution": "Some of these results are doubtful; see the notes after them.", "substrate": {"formula": "SrBi2Ta2O9", "space_group": "Cmc2_1", "lattice_lengths_A": [24.755, 5.533, 5.518], "face": "(100)", "cells_in_the_ending": 1, "outer_planes_before_relaxing": "O₂, Bi₂ at 1.3 Å, O₂ at 2.3 Å (the cut goes through a plane of O₄, and leaves it partly filled, with O₂)", "on_the_relaxed_bare_face": "each element's outermost atom lies at a depth of 0.0 Å for O, 0.8 Å for Bi, 4.2 Å for Ta and 6.3 Å for Sr", "hse06_gap_eV": 3.74, "r2scan_rvv10_gap_without_spin_orbit_coupling_eV": 2.9, "spin_orbit_coupling_included": true, "bare_ionisation_energy_eV": 7.84, "bare_electron_affinity_eV": 4.1}, "film": {"formula": "MoSi2", "space_group": "I4/mmm", "lattice_lengths_A": [3.198, 3.198, 7.817], "face": "(110)", "cells_in_the_ending": 1, "outer_planes_before_relaxing": "MoSi₂, MoSi₂ at 2.3 Å", "on_the_relaxed_bare_face": "each element's outermost atom lies at a depth of 0.0 Å for Si and 0.1 Å for Mo", "note": "The lattice lengths are the unstrained crystal's, and the bare levels the strained film's.", "bare_work_function_eV": 4.19}, "fit": "5 cells of MoSi₂(110) on 3 of SrBi₂Ta₂O₉(100), with [001] along [01-1], in 91.6 Å² and 258 atoms; the film is strained by +3.7% and +0.0% in the plane and −0.3% along its normal", "values": {"electron_barrier_eV": 0.24, "hole_barrier_eV": 3.5, "work_of_separation_J_per_m2": 1.73, "shortest_distance_across_A": 1.71, "interface_dipole_eV": -0.14}, "standard_errors": {"electron_barrier_eV": 0.2, "hole_barrier_eV": 0.2, "interface_dipole_eV": 0.2}, "definitions": {"electron_barrier_eV": "The substrate's conduction edge less the Fermi level.", "hole_barrier_eV": "The Fermi level less the substrate's valence edge.", "work_of_separation_J_per_m2": "The energy to part the interface into two relaxed slabs, with the film still strained.", "shortest_distance_across_A": "The shortest distance between an atom of the substrate and one of the film.", "interface_dipole_eV": "How far joining raises the film's levels against the substrate's, from where a common vacuum level puts them.", "standard_errors": "Rough allowances for tied endings, a field in a slab, charge in r²SCAN's bands or a semimetal's gap on the k-mesh. They aren't statistical, and leave out the method's own error."}, "search": ["the learned potential PET-MAD, with D3's dispersion, relaxed 32 placings, and has a work of separation of 1.78 J/m² for this one", "SrBi₂Ta₂O₉ ends, before relaxing and in one cell of its face, in O₂, Bi₂ at 1.3 Å, O₂ at 2.3 Å (the cut goes through a plane of O₄, and leaves it partly filled, with O₂)", "MoSi₂ ends, before relaxing and in one cell of its face, in MoSi₂, MoSi₂ at 2.3 Å"], "other_endings": [], "bonding": "shortest distance across 1.71 Å (Si–O, the film's atom first); contacts within 1.17 times their covalent radii and 0.7 Å of both atoms' shortest: Si–O 5.5 per nm² at 1.71–1.81 Å, Mo–O 4.4 per nm² at 2.15–2.31 Å, Mo–Bi 3.3 per nm² at 2.80–2.89 Å", "structure": {"cell_A": [[5.518, 5.533, 0.0], [-11.036, 5.533, 0.0], [0.0, 0.0, 51.2]], "symbols": "O O Bi Bi O O Ta Ta O O O O Sr Sr O O O O O O Ta Ta O O Bi Bi O O O O Bi Bi O O Ta Ta O O O O Sr Sr O O O O Ta Ta O O O O Bi Bi O O O O Bi Bi O O Ta Ta O O O O Sr Sr O O O O O O Ta Ta O O Bi Bi O O O O Bi Bi O O Ta Ta O O O O Sr Sr O O O O Ta Ta O O O O Bi Bi O O O O Bi Bi O O Ta Ta O O O O Sr Sr O O O O O O Ta Ta O O Bi Bi O O O O Bi Bi O O Ta Ta O O O O Sr Sr O O O O Ta Ta O O O O Bi Bi O O Mo Si Si Mo Si Si Mo Si Si Mo Si Si Mo Si Si Mo Si Si Mo Si Si Mo Si Si Mo Si Si Mo Si Si Mo Si Si Mo Si Si Mo Si Si Mo Si Si Mo Si Si Mo Si Si Mo Si Si Mo Si Si Mo Si Si Mo Si Si Mo Si Si Mo Si Si Mo Si Si Mo Si Si Mo Si Si Mo Si Si Mo Si Si Mo Si Si Mo Si Si Mo Si Si", "substrate_atoms": 168, "positions_from_the_learned_potential_A": [[-4.12, 5.88, 6.67], [-6.88, 5.21, 6.67], [-0.22, 6.48, 7.78], [-8.5, 4.6, 7.77], [-2.65, 6.31, 9.08], [-5.4, 10.29, 9.08], [-2.68, 6.89, 10.88], [-5.44, 9.71, 10.88], [-1.22, 8.24, 10.82], [-3.99, 8.35, 10.83], [-4.07, 5.57, 11.34], [-6.83, 5.49, 11.34], [-8.24, 4.14, 12.96], [-5.48, 6.92, 12.96], [-5.39, 9.46, 12.96], [-2.63, 7.14, 12.96], [-6.87, 5.45, 14.67], [-4.11, 5.62, 14.67], [-3.91, 8.42, 15.06], [-1.15, 8.18, 15.06], [-5.44, 9.69, 15.06], [-2.69, 6.91, 15.06], [-5.37, 10.03, 16.91], [-2.61, 6.57, 16.91], [-8.49, 4.32, 17.9], [-0.21, 6.75, 17.9], [-4.22, 8.35, 19.11], [-1.46, 8.25, 19.11], [-6.98, 5.48, 19.18], [-4.22, 5.59, 19.18], [-5.73, 3.98, 20.39], [-2.97, 7.08, 20.39], [-2.61, 9.33, 21.39], [-5.37, 7.27, 21.39], [-8.2, 4.14, 23.23], [-5.44, 6.93, 23.23], [-6.67, 5.42, 23.23], [-3.91, 5.65, 23.23], [-4.11, 8.38, 23.62], [-1.35, 8.22, 23.62], [-2.73, 6.91, 25.34], [-5.48, 9.69, 25.34], [-5.39, 6.69, 25.34], [-8.15, 4.38, 25.34], [-1.34, 8.25, 27.0], [-4.09, 8.33, 26.97], [-5.44, 6.92, 27.4], [-8.22, 4.14, 27.35], [-3.98, 5.6, 27.42], [-6.7, 5.43, 27.48], [-5.37, 7.4, 29.27], [-2.96, 9.4, 29.23], [-2.7, 7.68, 30.56], [-5.08, 3.9, 30.02], [-6.78, 3.5, 31.31], [-4.22, 8.89, 31.65], [-9.64, 5.88, 6.67], [4.15, 5.21, 6.67], [-5.74, 6.48, 7.78], [2.54, 4.6, 7.77], [-8.16, 6.31, 9.08], [0.11, 4.76, 9.08], [-8.2, 6.89, 10.88], [0.07, 4.18, 10.88], [-6.74, 8.24, 10.82], [1.53, 2.82, 10.83], [-9.59, 5.57, 11.34], [4.2, 5.49, 11.34], [2.79, 4.14, 12.96], [0.03, 1.39, 12.96], [0.13, 3.92, 12.96], [-8.15, 7.14, 12.96], [4.17, 5.45, 14.67], [-9.63, 5.62, 14.67], [1.6, 2.88, 15.06], [-6.67, 8.18, 15.06], [0.07, 4.16, 15.06], [-8.2, 6.91, 15.06], [0.15, 4.5, 16.91], [-8.12, 6.57, 16.91], [2.55, 4.32, 17.9], [-5.73, 6.75, 17.9], [1.3, 2.82, 19.11], [-6.98, 8.25, 19.11], [4.06, 5.48, 19.18], [-9.74, 5.59, 19.18], [-5.73, 9.52, 20.39], [-8.49, 7.08, 20.39], [2.91, 3.8, 21.39], [0.15, 1.73, 21.39], [2.83, 4.14, 23.23], [0.07, 1.39, 23.23], [4.36, 5.42, 23.23], [-9.43, 5.65, 23.23], [1.41, 2.85, 23.62], [-6.87, 8.22, 23.62], [-8.24, 6.91, 25.34], [0.03, 4.16, 25.34], [0.13, 1.16, 25.34], [2.89, 4.38, 25.34], [-6.85, 8.24, 27.04], [1.42, 2.82, 27.08], [0.09, 1.35, 27.45], [2.8, 4.13, 27.41], [-9.46, 5.58, 27.24], [4.31, 5.45, 27.37], [0.41, 1.24, 29.3], [3.03, 3.88, 29.27], [-8.83, 6.36, 30.51], [-5.9, 9.36, 29.99], [-6.86, 8.39, 31.72], [1.6, 2.63, 31.55], [1.39, 5.88, 6.67], [-1.36, 5.21, 6.67], [-0.22, 0.95, 7.78], [-2.98, 4.6, 7.77], [2.87, 6.31, 9.08], [-5.4, 4.76, 9.08], [-2.68, 1.35, 10.88], [-5.44, 4.18, 10.88], [-1.22, 2.71, 10.82], [-3.99, 2.82, 10.83], [1.44, 5.57, 11.34], [-1.31, 5.49, 11.34], [-2.73, 4.14, 12.96], [0.03, 6.92, 12.96], [-5.39, 3.92, 12.96], [-2.63, 1.61, 12.96], [-1.35, 5.45, 14.67], [1.41, 5.62, 14.67], [-3.91, 2.88, 15.06], [-1.15, 2.65, 15.06], [-5.44, 4.16, 15.06], [-2.69, 1.37, 15.06], [-5.37, 4.5, 16.91], [2.91, 6.57, 16.91], [-2.97, 4.32, 17.9], [-0.21, 1.22, 17.9], [-4.22, 2.82, 19.11], [-1.46, 2.71, 19.11], [-1.46, 5.48, 19.18], [1.3, 5.59, 19.18], [-0.21, 3.98, 20.39], [-2.97, 1.55, 20.39], [-2.61, 3.8, 21.39], [0.15, 7.27, 21.39], [-2.69, 4.14, 23.23], [0.07, 6.93, 23.23], [-1.15, 5.42, 23.23], [1.6, 5.65, 23.23], [-4.11, 2.85, 23.62], [-1.35, 2.68, 23.62], [-2.73, 1.37, 25.34], [-5.48, 4.16, 25.34], [0.13, 6.69, 25.34], [-2.63, 4.38, 25.34], [-1.31, 2.71, 27.16], [-4.09, 2.83, 27.05], [0.07, 6.93, 27.39], [-2.66, 4.14, 27.42], [1.53, 5.61, 27.43], [-1.22, 5.49, 27.42], [-0.04, 7.49, 29.23], [-2.75, 3.96, 29.32], [2.41, 6.32, 30.7], [-1.0, 4.18, 30.83], [-1.35, 2.06, 31.33], [-4.08, 2.7, 31.42], [-3.8, 6.27, 44.45], [-1.94, 8.14, 44.53], [-5.66, 4.4, 44.53], [-5.46, 7.93, 42.27], [-4.71, 5.36, 42.31], [-2.89, 7.18, 42.31], [-3.8, 6.27, 40.06], [-1.95, 8.12, 40.06], [-5.66, 4.42, 40.06], [-5.46, 7.93, 37.81], [-4.71, 5.36, 37.83], [-2.89, 7.18, 37.83], [-3.81, 6.26, 35.61], [-1.96, 8.16, 35.6], [-5.65, 4.43, 35.57], [-5.4, 7.94, 33.31], [-4.7, 5.36, 33.33], [-2.89, 7.16, 33.49], [0.62, 7.38, 44.45], [-3.04, 3.71, 44.53], [-1.25, 5.51, 44.53], [-6.56, 3.5, 42.27], [-0.3, 6.46, 42.31], [-4.0, 2.76, 42.31], [0.61, 7.38, 40.06], [-3.05, 3.7, 40.06], [-1.24, 5.53, 40.06], [-6.56, 3.5, 37.82], [-0.29, 6.47, 37.81], [-3.99, 2.76, 37.82], [0.62, 7.39, 35.58], [-3.06, 3.69, 35.56], [-1.23, 5.53, 35.59], [-6.63, 3.52, 33.41], [-0.28, 6.51, 33.39], [-3.96, 2.82, 33.14], [-0.49, 2.95, 44.45], [1.38, 4.82, 44.53], [3.17, 6.61, 44.53], [-2.15, 4.61, 42.27], [-1.4, 2.04, 42.31], [0.42, 3.86, 42.31], [-0.49, 2.95, 40.06], [1.36, 4.8, 40.06], [3.17, 6.63, 40.06], [-2.14, 4.61, 37.82], [-1.4, 2.04, 37.83], [0.42, 3.86, 37.82], [-0.5, 2.96, 35.6], [1.41, 4.79, 35.62], [3.19, 6.65, 35.55], [-2.12, 4.66, 33.42], [-1.42, 1.99, 33.06], [0.36, 3.97, 33.52], [3.93, 4.06, 44.45], [0.27, 0.39, 44.53], [2.06, 2.19, 44.53], [2.27, 5.72, 42.27], [3.01, 3.14, 42.31], [4.83, 4.97, 42.31], [3.92, 4.06, 40.06], [0.26, 0.38, 40.06], [2.07, 2.21, 40.06], [2.27, 5.72, 37.82], [3.01, 3.14, 37.81], [4.83, 4.96, 37.8], [3.95, 4.07, 35.6], [0.29, 0.42, 35.58], [2.1, 2.21, 35.47], [2.27, 5.66, 33.4], [2.76, 3.4, 32.49], [4.86, 5.06, 33.49], [-8.21, 5.16, 44.45], [-6.35, 7.03, 44.53], [-4.56, 8.83, 44.53], [1.16, 1.29, 42.27], [-3.61, 9.78, 42.31], [-7.31, 6.08, 42.31], [-8.22, 5.16, 40.06], [-6.36, 7.02, 40.06], [-4.56, 8.85, 40.06], [1.16, 1.29, 37.81], [-3.62, 9.78, 37.82], [-7.31, 6.08, 37.81], [-8.21, 5.16, 35.61], [-6.36, 7.06, 35.56], [-4.54, 8.85, 35.5], [1.22, 1.26, 33.32], [-3.61, 9.79, 33.11], [-7.29, 6.11, 33.47]], "relaxed_positions_A": [[-4.12, 5.88, 6.67], [-6.88, 5.21, 6.67], [-0.22, 6.48, 7.78], [-8.5, 4.6, 7.77], [-2.65, 6.31, 9.08], [-5.4, 10.29, 9.08], [-2.68, 6.89, 10.88], [-5.44, 9.71, 10.88], [-1.22, 8.24, 10.82], [-3.99, 8.35, 10.83], [-4.07, 5.57, 11.34], [-6.83, 5.49, 11.34], [-8.24, 4.14, 12.96], [-5.48, 6.92, 12.96], [-5.39, 9.46, 12.96], [-2.63, 7.14, 12.96], [-6.87, 5.45, 14.67], [-4.11, 5.62, 14.67], [-3.91, 8.42, 15.06], [-1.15, 8.18, 15.06], [-5.44, 9.69, 15.06], [-2.69, 6.91, 15.06], [-5.37, 10.03, 16.91], [-2.61, 6.57, 16.91], [-8.49, 4.32, 17.9], [-0.21, 6.75, 17.9], [-4.22, 8.35, 19.11], [-1.46, 8.25, 19.11], [-6.98, 5.48, 19.18], [-4.22, 5.59, 19.18], [-5.73, 3.98, 20.39], [-2.97, 7.08, 20.39], [-2.61, 9.33, 21.39], [-5.37, 7.27, 21.39], [-8.2, 4.14, 23.23], [-5.44, 6.93, 23.23], [-6.67, 5.42, 23.23], [-3.91, 5.65, 23.23], [-4.11, 8.38, 23.62], [-1.35, 8.22, 23.62], [-2.73, 6.91, 25.34], [-5.48, 9.69, 25.34], [-5.39, 6.69, 25.34], [-8.15, 4.38, 25.34], [-1.34, 8.26, 26.99], [-4.08, 8.34, 26.98], [-5.44, 6.94, 27.42], [-8.21, 4.15, 27.36], [-3.99, 5.61, 27.43], [-6.71, 5.46, 27.47], [-5.37, 7.47, 29.28], [-2.87, 9.36, 29.24], [-2.77, 7.66, 30.52], [-5.12, 3.87, 30.12], [-6.76, 3.26, 31.35], [-4.15, 8.85, 31.73], [-9.64, 5.88, 6.67], [4.15, 5.21, 6.67], [-5.74, 6.48, 7.78], [2.54, 4.6, 7.77], [-8.16, 6.31, 9.08], [0.11, 4.76, 9.08], [-8.2, 6.89, 10.88], [0.07, 4.18, 10.88], [-6.74, 8.24, 10.82], [1.53, 2.82, 10.83], [-9.59, 5.57, 11.34], [4.2, 5.49, 11.34], [2.79, 4.14, 12.96], [0.03, 1.39, 12.96], [0.13, 3.92, 12.96], [-8.15, 7.14, 12.96], [4.17, 5.45, 14.67], [-9.63, 5.62, 14.67], [1.6, 2.88, 15.06], [-6.67, 8.18, 15.06], [0.07, 4.16, 15.06], [-8.2, 6.91, 15.06], [0.15, 4.5, 16.91], [-8.12, 6.57, 16.91], [2.55, 4.32, 17.9], [-5.73, 6.75, 17.9], [1.3, 2.82, 19.11], [-6.98, 8.25, 19.11], [4.06, 5.48, 19.18], [-9.74, 5.59, 19.18], [-5.73, 9.52, 20.39], [-8.49, 7.08, 20.39], [2.91, 3.8, 21.39], [0.15, 1.73, 21.39], [2.83, 4.14, 23.23], [0.07, 1.39, 23.23], [4.36, 5.42, 23.23], [-9.43, 5.65, 23.23], [1.41, 2.85, 23.62], [-6.87, 8.22, 23.62], [-8.24, 6.91, 25.34], [0.03, 4.16, 25.34], [0.13, 1.16, 25.34], [2.89, 4.38, 25.34], [-6.85, 8.24, 27.01], [1.42, 2.82, 27.06], [0.07, 1.37, 27.47], [2.81, 4.13, 27.42], [-9.47, 5.59, 27.28], [4.31, 5.45, 27.38], [0.34, 1.37, 29.29], [3.05, 3.82, 29.28], [-8.97, 6.39, 30.61], [-5.99, 9.35, 30.15], [-6.85, 8.28, 31.84], [1.58, 2.63, 31.76], [1.39, 5.88, 6.67], [-1.36, 5.21, 6.67], [-0.22, 0.95, 7.78], [-2.98, 4.6, 7.77], [2.87, 6.31, 9.08], [-5.4, 4.76, 9.08], [-2.68, 1.35, 10.88], [-5.44, 4.18, 10.88], [-1.22, 2.71, 10.82], [-3.99, 2.82, 10.83], [1.44, 5.57, 11.34], [-1.31, 5.49, 11.34], [-2.73, 4.14, 12.96], [0.03, 6.92, 12.96], [-5.39, 3.92, 12.96], [-2.63, 1.61, 12.96], [-1.35, 5.45, 14.67], [1.41, 5.62, 14.67], [-3.91, 2.88, 15.06], [-1.15, 2.65, 15.06], [-5.44, 4.16, 15.06], [-2.69, 1.37, 15.06], [-5.37, 4.5, 16.91], [2.91, 6.57, 16.91], [-2.97, 4.32, 17.9], [-0.21, 1.22, 17.9], [-4.22, 2.82, 19.11], [-1.46, 2.71, 19.11], [-1.46, 5.48, 19.18], [1.3, 5.59, 19.18], [-0.21, 3.98, 20.39], [-2.97, 1.55, 20.39], [-2.61, 3.8, 21.39], [0.15, 7.27, 21.39], [-2.69, 4.14, 23.23], [0.07, 6.93, 23.23], [-1.15, 5.42, 23.23], [1.6, 5.65, 23.23], [-4.11, 2.85, 23.62], [-1.35, 2.68, 23.62], [-2.73, 1.37, 25.34], [-5.48, 4.16, 25.34], [0.13, 6.69, 25.34], [-2.63, 4.38, 25.34], [-1.32, 2.72, 27.13], [-4.09, 2.83, 27.03], [0.07, 6.93, 27.4], [-2.67, 4.14, 27.44], [1.53, 5.6, 27.43], [-1.23, 5.49, 27.43], [-0.0, 7.48, 29.23], [-2.79, 3.91, 29.31], [2.42, 6.28, 30.77], [-1.03, 4.11, 30.9], [-1.29, 1.97, 31.41], [-4.04, 2.66, 31.44], [-3.73, 6.15, 44.56], [-1.87, 8.02, 44.64], [-5.59, 4.28, 44.64], [-5.39, 7.81, 42.38], [-4.64, 5.24, 42.42], [-2.83, 7.07, 42.42], [-3.74, 6.15, 40.17], [-1.88, 8.01, 40.17], [-5.59, 4.3, 40.17], [-5.39, 7.81, 37.91], [-4.66, 5.24, 37.93], [-2.83, 7.07, 37.93], [-3.74, 6.14, 35.71], [-1.89, 8.03, 35.7], [-5.59, 4.3, 35.66], [-5.34, 7.74, 33.37], [-4.62, 5.23, 33.41], [-2.86, 7.05, 33.6], [0.68, 7.26, 44.56], [-2.97, 3.59, 44.64], [-1.18, 5.39, 44.64], [-6.49, 3.39, 42.38], [-0.23, 6.35, 42.42], [-3.93, 2.64, 42.42], [0.68, 7.26, 40.17], [-2.99, 3.58, 40.17], [-1.18, 5.41, 40.17], [-6.5, 3.39, 37.94], [-0.22, 6.36, 37.91], [-3.93, 2.65, 37.92], [0.68, 7.29, 35.69], [-2.99, 3.58, 35.64], [-1.17, 5.43, 35.69], [-6.58, 3.4, 33.5], [-0.22, 6.44, 33.46], [-3.94, 2.73, 33.17], [-0.42, 2.83, 44.56], [1.44, 4.7, 44.64], [3.23, 6.5, 44.64], [-2.08, 4.49, 42.38], [-1.33, 1.92, 42.42], [0.49, 3.75, 42.42], [-0.43, 2.83, 40.17], [1.43, 4.69, 40.17], [3.24, 6.52, 40.17], [-2.08, 4.49, 37.92], [-1.33, 1.92, 37.92], [0.48, 3.74, 37.9], [-0.42, 2.84, 35.65], [1.48, 4.67, 35.72], [3.23, 6.54, 35.63], [-2.04, 4.56, 33.5], [-1.44, 1.96, 33.14], [0.37, 4.01, 33.62], [3.99, 3.94, 44.56], [0.34, 0.27, 44.64], [2.13, 2.07, 44.64], [2.33, 5.6, 42.38], [3.08, 3.03, 42.42], [4.9, 4.86, 42.42], [3.99, 3.94, 40.17], [0.33, 0.26, 40.17], [2.13, 2.09, 40.17], [2.34, 5.61, 37.92], [3.08, 3.02, 37.92], [4.89, 4.85, 37.88], [4.01, 3.94, 35.68], [0.36, 0.28, 35.68], [2.16, 2.09, 35.57], [2.3, 5.58, 33.48], [2.81, 3.24, 32.77], [4.86, 5.04, 33.6], [-8.14, 5.05, 44.56], [-6.28, 6.91, 44.64], [-4.49, 8.71, 44.64], [1.23, 1.17, 42.38], [-3.54, 9.67, 42.42], [-7.24, 5.96, 42.42], [-8.15, 5.05, 40.17], [-6.3, 6.9, 40.17], [-4.49, 8.73, 40.17], [1.22, 1.18, 37.92], [-3.55, 9.66, 37.92], [-7.25, 5.96, 37.89], [-8.15, 5.04, 35.71], [-6.32, 6.92, 35.63], [-4.48, 8.71, 35.58], [1.3, 1.06, 33.39], [-3.54, 9.66, 33.24], [-7.26, 5.93, 33.52]], "largest_force_eV_per_A": 0.07}, "notes_on_the_results": {"warnings": ["SrBi₂Ta₂O₉'s bare levels, and so the dipole, are those of its partly filled plane, and may be far from a real surface's. So may the line-up, where the crystals hardly bond.", "The Fermi level has reached r²SCAN's own conduction band, whose carriers hold it back, so the barriers are less sure. The edges are read just behind the relaxed atoms.", "The crystals have begun to react or mix, and the values include that. These atoms have lost at least half of their shortest bonds to their own crystal, and are bonded to the other: 2 O of SrBi₂Ta₂O₉ (from Bi to Si).", "Alone, the slab of SrBi₂Ta₂O₉ has rearranged, moving an atom of O by 2.3 Å. Its bare levels are that slab's, and the work is measured against it."]}, "run_times": ["structure search with the learned potential PET-MAD and D3 (258 atoms): 1,034 s on 16 vCPUs (AMD EPYC).", "r²SCAN+rVV10 potentials and edges of a bulk crystal in our DFT code (28 atoms): 16 s on 16 vCPUs (AMD EPYC).", "HSE06 band edges of a bulk crystal in our DFT code (28 atoms): 33 s on 60 vCPUs (AMD EPYC).", "r²SCAN+rVV10 relaxation of a slab in our DFT code, 3 runs (90 to 258 atoms): 101 to 1,874 s each on 16 vCPUs (Intel Xeon).", "r²SCAN+rVV10 single point of a slab in our DFT code (258 atoms): 766 s on 60 vCPUs (Intel Xeon).", "r²SCAN+rVV10 single point of a slab in our DFT code, 2 runs (90 to 168 atoms): 141 to 700 s each on 16 vCPUs (Intel Xeon)."]}